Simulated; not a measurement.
{"series": "Adsorption of compounds of Co on Ru(0001), with a quarter layer of O in hcp hollows (2×2)", "what_changes": "the ligands", "about": "These values are gathered from the members' own records, and the series may have further members that aren't given here. A pair of members is compared in the methods that have both. The methods disagree on it if two put it in opposite orders, each by more than any stated margin, and it's otherwise too close to tell if one is within that margin. Signs are counted likewise. A percentage is null where the mean size is within the margin. Agreement between methods doesn't show that they're right.", "quantities": [{"quantity": "adsorption energy, in eV", "methods_and_checks": ["Plane-wave PAW DFT, with one adsorbate in a periodic slab's cell. A learned potential proposed the poses, r²SCAN+rVV10 relaxed the best, and the other functionals took its lowest structure, which they relaxed again on metals and left as it was elsewhere, so another form may be lower in them. Each value is for the lowest structure found in which the adsorbate stays whole, counted from the clean slab and the free adsorbate, and is negative for binding. A member that reacted in every start, or in effect in its lowest structure, is missing. Reactions weren't searched for and no barrier was calculated, so a member with no remark on a lower product may be only metastable too. Members can also differ in their cell, as each one's coverage shows, and unlike surfaces in their slab's thickness and in how fully they're ended."], "members": [{"member": "Co(CO)3(NO)", "note": "1.0 per nm²; Co bonded to the surface's Ru at 2.60 Å; its class is unchecked against measurements", "r²SCAN+rVV10": -3.55, "rev-vdW-DF2": -3.1, "vdW-DF2": -0.59}, {"member": "CoCp(CO)2", "note": "1.0 per nm²; Co bonded to the surface's Ru at 2.60 Å; its class is unchecked against measurements", "r²SCAN+rVV10": -3.42, "rev-vdW-DF2": -3.0, "vdW-DF2": -1.15}, {"member": "CoCp2", "note": "1.0 per nm²; C bonded to the surface's Ru at 2.23 Å; its class is unchecked against measurements", "r²SCAN+rVV10": -1.65, "rev-vdW-DF2": -1.59, "vdW-DF2": -1.16}], "agreement": {"margin": 0.05, "all methods": {"on_each_member's_sign": {"agree": 3, "disagree": 0}, "on_each_pair's_order": {"agree": 0, "disagree": 2, "too_close_to_tell": 1}}, "rev-vdW-DF2 against r²SCAN+rVV10": {"on_each_member's_sign": {"agree": 3, "disagree": 0}, "on_each_pair's_order": {"agree": 3, "disagree": 0}, "mean_difference": 0.31, "mean_absolute_difference_as_percent_of_the_mean_size": 10.8, "mean_absolute_difference_in_changes_between_members_as_percent_of_their_mean_size": 20.5}, "vdW-DF2 against r²SCAN+rVV10": {"on_each_member's_sign": {"agree": 3, "disagree": 0}, "on_each_pair's_order": {"agree": 0, "disagree": 2, "too_close_to_tell": 1}, "mean_difference": 1.91, "mean_absolute_difference_as_percent_of_the_mean_size": 66.4, "mean_absolute_difference_in_changes_between_members_as_percent_of_their_mean_size": 130.0}}}]}